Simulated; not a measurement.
{"formula": "Ta2RuTe4", "space_group": "P-1", "property": "orbital make-up of the electronic states", "method": {"name": "r²SCAN+rVV10, with Löwdin's projections of the states", "program": "our DFT code", "known_error": "In our tests on 61 crystals, our DFT code and VASP agreed within 0.05 eV on a centre and 1 point on a share nine times in ten, but another choice of orbitals often changes a share by 10 to 60% of itself, and typically moves a centre by 0.1 eV, or by 0.3 for an early metal's d and 0.7 for a metal's p."}, "notes": ["Our DFT code projects the states on free atoms' orbitals, made orthogonal by Löwdin's method, and our own script averages over energy, so counts and shares are approximate.", "A shell's centre is the mean energy of the middle 80% of its filled states, over all its element's atoms, and its marks are the means around their 10% and 90% points. Its count includes its share of the bonds, so a formally empty shell has one too.", "Energies are from the Fermi level, and states are counted down to −12 eV, or −17 for Ta 5d, Te 5s and Te 5p. A shell may have gaps between its marks, so its centre is a mean and needn't be a level. Weight in a distant band can pull a mark far out, and the centre too.", "Densities of states are of both spins, and are converged to about 5%, except beside narrow peaks and in dips. Those at the Fermi level are averaged over about 0.1 eV, so beside a steep edge they take in its tail.", "The rest of the states lies in shells that aren't named, such as most elements' outer s, or in no orbital, as between the atoms. Most metals' empty p shells aren't projected on, so their neighbours' counts and shares take in part of that weight.", "These states are calculated without spin–orbit coupling, which would split Ta 5d and Te 5p."], "structure": {"cell": {"a": 7.165, "b": 7.159, "c": 7.203, "alpha": 93.76, "beta": 93.81, "gamma": 92.27}, "sites": [["Ru", "2i", 0.0455, 0.4085, 0.251], ["Ta", "2i", 0.0812, 0.77, 0.4555], ["Ta", "2i", 0.2721, 0.4668, 0.5917], ["Te", "2i", 0.1189, 0.2849, 0.8875], ["Te", "2i", 0.2485, 0.1212, 0.3899], ["Te", "2i", 0.2836, 0.7989, 0.8015], ["Te", "2i", 0.3681, 0.6165, 0.2592]], "relaxed_in": "r²SCAN+rVV10", "starting_structure": "a guess, made by putting other elements into another crystal's structure, and relaxing or resizing it with learned potentials"}, "values": {"filled_shells": {"Ru 4d": {"electrons_per_atom": 7.4, "centre_eV": -2.56, "lower_mark_eV": -4.8, "upper_mark_eV": -0.8}, "Ta 5d": {"electrons_per_atom": 4.1, "centre_eV": -2.48, "lower_mark_eV": -6.7, "upper_mark_eV": -0.4}, "Te 5s": {"electrons_per_atom": 1.8, "centre_eV": -11.48, "lower_mark_eV": -12.4, "upper_mark_eV": -7.4}, "Te 5p": {"electrons_per_atom": 4.2, "centre_eV": -3.12, "lower_mark_eV": -5.3, "upper_mark_eV": -1.0}}, "states_at_the_fermi_level_per_eV_per_atom": 0.42, "mean_states_per_eV_per_atom_in_ranges_from_the_fermi_level": {"−1.5 to 0 eV": 0.75, "−0.3 to 0 eV": 0.58, "0 to 0.3 eV": 0.35, "0 to 1.5 eV": 0.37}, "shares_at_the_fermi_level_percent": {"Ta 5d": 54, "Te 5p": 25, "Ru 4d": 17, "Te 5s": 2, "the rest": 3}, "states_at_the_fermi_level_per_eV_per_atom_of_its_element": {"Ru 4d": 0.51, "Ta 5d": 0.79, "Te 5s": 0.013, "Te 5p": 0.18}}, "ground_state": {"method": "r²SCAN+rVV10", "program": "our DFT code", "energy_above_hull_meV_per_atom": 11, "magnetic_order": "none"}, "notes_on_the_results": {"notes": ["Within 1.5 eV of the Fermi level the density of states, per eV and atom and averaged over about 0.1 eV, is highest (1.05) at the lower end of that range. Within 1.5 eV of the Fermi level it is lowest (0.15) at +0.90 eV."]}, "run_times": {"this_property": ["Our DFT code, r²SCAN+rVV10 single point with density of states (14 atoms, 5×5×5 k-mesh, 9×9×9 k-mesh for the density of states): 96 s on 16 vCPUs (AMD EPYC)."]}}